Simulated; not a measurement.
{"formula": "GeP7", "space_group": "P2_1/c", "property": "Bader charges", "method": {"name": "r²SCAN, with Bader's analysis of the density", "program": "our DFT code", "known_error": "In our tests on over 100 crystals, our DFT code's and VASP's mean charges of an element differed by 0.01 e in the median, and by about 0.3 e at most, in perchlorates, where our DFT code's match a calculation with all the electrons."}, "notes": ["Sites are numbered by element in the order of the structure's list, and are given only where an element's atoms differ by 0.05 e or more.", "A Bader charge is not an oxidation state: in a salt it's usually smaller, and in an alloy it also counts how the atoms share the space.", "Our own script averages the atoms' charges, and gives any maximum of the density on a bond between two like atoms of a non-metal or metalloid to those atoms."], "values": {"mean_charges_e": {"Ge": 0.57, "P": -0.08}, "charges_of_unlike_sites_e": {"P1": -0.31, "P2": 0.0, "P3": -0.01, "P4": -0.02, "P5": 0.0, "P6": -0.18, "P7": -0.04}, "mean_basin_volumes_Å3": {"Ge": 25.0, "P": 21.2}}, "structure": {"cell": {"a": 9.705, "b": 6.571, "c": 12.711, "beta": 121.2}, "sites": [["Ge", "4e", 0.151, 0.0618, 0.3932], ["P", "4e", 0.0437, 0.0733, 0.8192], ["P", "4e", 0.0539, 0.0949, 0.0839], ["P", "4e", 0.2722, 0.597, 0.4083], ["P", "4e", 0.2871, 0.564, 0.6868], ["P", "4e", 0.3618, 0.0652, 0.803], ["P", "4e", 0.3832, 0.1098, 0.3606], ["P", "4e", 0.3968, 0.0801, 0.0886]], "relaxed_in": "r²SCAN", "starting_structure": "a guess, made by putting other elements into another crystal's structure, and relaxing or resizing it with learned potentials"}, "ground_state": {"method": "r²SCAN", "program": "our DFT code", "energy_above_hull_meV_per_atom": 79, "magnetic_order": "none"}, "notes_on_the_results": {"notes": ["The remaining notes are on the crystal's structure and ground state.", "At its size, the gap in r²SCAN is typically 20 to 40% too narrow, by our tests, and can be under half the real one."]}, "run_times": {"this_property": ["Our DFT code, r²SCAN single point with Bader charges (32 atoms, 60 k-points): 24 s on 16 vCPUs (AMD EPYC)."]}}